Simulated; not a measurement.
{"series": "Adsorption of SiHx on Si(100)-(2×1), with one Cl on each dimer atom", "what_changes": "the number of H", "about": "These values are gathered from the members' own records, and the series may have further members that aren't given here. A pair of members is compared in the methods that have both. The methods disagree on it if two put it in opposite orders, each by more than any stated margin, and it's otherwise too close to tell if one is within that margin. Signs are counted likewise. A percentage is null where the mean size is within the margin. Agreement between methods doesn't show that they're right.", "quantities": [{"quantity": "adsorption energy, in eV", "methods_and_checks": ["Plane-wave PAW DFT, with one adsorbate in a periodic slab's cell. A learned potential proposed the poses, r²SCAN+rVV10 relaxed the best, and the other functionals took its lowest structure, which they relaxed again on metals and left as it was elsewhere, so another form may be lower in them. Each value is for the lowest structure found in which the adsorbate stays whole, counted from the clean slab and the free adsorbate, and is negative for binding. A member that reacted in every start, or in effect in its lowest structure, is missing. Reactions weren't searched for and no barrier was calculated, so a member with no remark on a lower product may be only metastable too. Members can also differ in their cell, as each one's coverage shows, and unlike surfaces in their slab's thickness and in how fully they're ended."], "members": [{"member": "SiH2", "note": "0.8 per nm²; Si partly bonded to the surface's Cl at 2.54 Å; the search also met a lower product of a reaction, at -2.97 eV in r²SCAN+rVV10; its class is unchecked against measurements", "r²SCAN+rVV10": -1.0, "rev-vdW-DF2": -0.91, "RPBE-D3": -0.63, "HSE06-D3": -1.09, "ωB97M-V": -0.87}, {"member": "SiH3", "note": "0.8 per nm²; Si bonded to the surface's Cl at 2.36 Å; this state may have a partly filled band, so its energy may depend more than usual on the coverage; the search also met a lower product of a reaction, at -0.77 eV in r²SCAN+rVV10; its class is unchecked against measurements; its own record has a doubt", "r²SCAN+rVV10": -0.47, "rev-vdW-DF2": -0.58, "RPBE-D3": -0.32, "HSE06-D3": -0.58}, {"member": "SiH4", "note": "0.8 per nm²; no bond to the surface; its class is unchecked against measurements", "r²SCAN+rVV10": -0.13, "rev-vdW-DF2": -0.13, "RPBE-D3": -0.14, "HSE06-D3": -0.18, "ωB97M-V": -0.16}], "agreement": {"margin": 0.05, "all methods": {"on_each_member's_sign": {"agree": 3, "disagree": 0}, "on_each_pair's_order": {"agree": 3, "disagree": 0}}, "rev-vdW-DF2 against r²SCAN+rVV10": {"on_each_member's_sign": {"agree": 3, "disagree": 0}, "on_each_pair's_order": {"agree": 3, "disagree": 0}, "mean_difference": -0.00667, "mean_absolute_difference_as_percent_of_the_mean_size": 12.5, "mean_absolute_difference_in_changes_between_members_as_percent_of_their_mean_size": 23.0}, "RPBE-D3 against r²SCAN+rVV10": {"on_each_member's_sign": {"agree": 3, "disagree": 0}, "on_each_pair's_order": {"agree": 3, "disagree": 0}, "mean_difference": 0.17, "mean_absolute_difference_as_percent_of_the_mean_size": 33.1, "mean_absolute_difference_in_changes_between_members_as_percent_of_their_mean_size": 43.7}, "HSE06-D3 against r²SCAN+rVV10": {"on_each_member's_sign": {"agree": 3, "disagree": 0}, "on_each_pair's_order": {"agree": 3, "disagree": 0}, "mean_difference": -0.0833, "mean_absolute_difference_as_percent_of_the_mean_size": 15.6, "mean_absolute_difference_in_changes_between_members_as_percent_of_their_mean_size": 6.9}, "ωB97M-V against r²SCAN+rVV10": {"on_each_member's_sign": {"agree": 2, "disagree": 0}, "on_each_pair's_order": {"agree": 1, "disagree": 0}, "mean_difference": 0.05, "mean_absolute_difference_as_percent_of_the_mean_size": 14.2, "mean_absolute_difference_in_changes_between_members_as_percent_of_their_mean_size": 18.4}}}]}